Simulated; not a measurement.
{"property": "nucleation of a metal on a surface: a small cluster, flat against heaped", "metal": "Zn", "atoms": 5, "substrate": "monolayer MoSe₂", "series": ["Zn clusters on monolayer MoSe₂, by the number of atoms", "Clusters of 5 atoms on monolayer MoSe₂, by the metal", "Clusters of 5 Zn atoms, by the substrate"], "slab": "It's one free-standing layer. Its cell has 48 atoms.", "method": "Plane-wave PAW DFT, with a dipole correction, a 2×2 k-mesh and 0.03 eV of Gaussian smearing, from which the energies are extrapolated to none. r²SCAN+rVV10 (cutoff 450 eV) chose the structures. PBEsol (420 eV) and rev-vdW-DF2 (420 eV) relaxed those again wherever they give a value, with no wider search. Each of these has its own lattice constant. In the DFT code each final energy had a search for lower electronic states with collinear spins, which doesn't try every magnetic order. There is no spin–orbit, zero-point or thermal term, and no vibrations were calculated. The free atom is in each method's lowest state, which needn't be the real atom's.", "search": "The learned potentials PET-MAD-S v1.6.0 and PET-OMat-S v1.0.0 (with D3) and a third one relaxed 470 random, grown and altered starts, and any that split or came within 4.3 Å of its periodic image was dropped. r²SCAN+rVV10 at 450 eV on a 1×1 k-mesh shifted off Γ began to relax 21 of their low structures, and went on with 8, of which 4 had the full settings. A potential also chose some of the relaxations' steps, but every structure here ends on DFT's own forces (at most 0.06 eV/Å, or 0.08 in the other relaxed methods).", "definitions": "A cluster is heaped if an atom sits on top of others, or stands over 1.2 Å above one and clearly further from the slab, so an upright one counts. Any other is called flat, and can be tilted, puckered or even three-dimensional. Either may be a saddle. One under which a bond of the slab has parted counts apart, as reacted. Reactions, alloying and defects weren't searched for. But for their difference, the energies are of the lower of flat and heaped, and a positive binding is a gain.", "known_errors": "This method missed our own marks against measurements. In r²SCAN+rVV10, dimers' binding on metals had a median error of 47% (0.09 eV; always guessing the measured median gives 34%), too strong in 6 of 14, with the right sign in 10 of 11 changes over 0.1 eV. Lone atoms' binding, nearly all on metals, had a median error of 26% (0.53 eV; always guessing the measured median gives 15%), too strong in 21 of 26, with the right sign in 48 of 62 changes over 0.1 eV. Whether the flat cluster of six is the lower gave the observed wetting in 50 of 59 pairs, and wrongly said 'wets' in 9 and 'does not wet' in 0, while guessing that metals alone are wetted gets 50. No nitride, silica or passivated face was among these. A search of twice the effort from another seed, on 25 random pairs of this sort, ended over 0.1 eV lower for 8 of 129 structures and as much higher for 1 (by at most 1.2 eV, or 11% of that one's binding against free atoms). It found 6 forms that the first hadn't, and missed 3. With a denser mesh (and a metal one layer thicker) or a wider sheet, the binding per atom of 12 clusters of four against free atoms moved by at most 0.09 eV (2%). Heaped less flat moved by at most 0.11 eV (10% of its mean size), but for one case whose new search missed the lowest heap, by 2.0 eV.", "doubts": ["Some of these results are doubtful; see the notes after them."], "energies_eV": {"heaped less flat, for the whole cluster (positive if flat is lower)": {"r²SCAN+rVV10": 0.09, "PBEsol": 0.09, "rev-vdW-DF2": 0.07}, "binding per atom, against lone adatoms": {"r²SCAN+rVV10": 0.35, "PBEsol": 0.36, "rev-vdW-DF2": 0.17}, "binding of the last atom, against a lone adatom": {"r²SCAN+rVV10": 0.48, "PBEsol": 0.49, "rev-vdW-DF2": 0.26}, "energy per atom over the bulk metal": {"r²SCAN+rVV10": 1.14, "PBEsol": 1.05, "rev-vdW-DF2": 0.78}, "binding per atom, against free atoms": {"r²SCAN+rVV10": 0.55, "PBEsol": 0.53, "rev-vdW-DF2": 0.33}, "binding against two clusters, of 3 and 2 atoms": {"r²SCAN+rVV10": 0.7, "PBEsol": 0.67, "rev-vdW-DF2": 0.35}}, "agreement_on_the_sign": {"heaped less flat, for the whole cluster (positive if flat is lower)": "all 3 methods agree", "binding per atom, against lone adatoms": "all 3 methods agree"}, "structures_in_r²SCAN+rVV10": {"surface_cell_ang": [[13.22, 0.0], [6.61, 11.44]], "flat": {"shape": "planar", "raised_atoms": 0, "distances_between_neighbours_ang": [2.53, 2.54, 2.58, 2.59, 2.7, 2.91, 2.97], "each_atom's_nearest_in_the_slab_ang": ["Se 3.03, Se 3.17, Se 3.17", "Se 2.97, Se 3.14", "Se 2.96, Se 3.17", "Se 2.99", "Se 3.00"], "heights_over_the_clean_slab's_highest_atom_but_H_ang": [2.46, 2.51, 2.53, 2.74, 2.74], "largest_move_of_a_slab_atom_but_H_ang": 0.04, "bader_charge_e": 0.47, "atoms'_Hirshfeld_moments_muB": [0.0, 0.0, 0.0, 0.0, 0.0], "moment_of_the_cell_muB": 0.0, "highest_filled_and_lowest_empty_level_on_the_mesh_from_the_vacuum_eV": [-4.71, -3.77], "binding_within_the_cluster_lifted_off_and_frozen_eV": 0.99, "binding_of_that_frozen_cluster_to_the_slab_eV": 1.75, "distance_to_its_periodic_image_ang": 8.1, "atoms_from_its_middle_ang": ["Zn 0.00 1.20 -0.13", "Zn -1.35 -1.44 -0.09", "Zn 1.34 -1.38 -0.07", "Zn -2.54 0.79 0.15", "Zn 2.54 0.84 0.15"], "nearest_slab_atoms_ang": ["Se 1.64 0.10 -2.62", "Se -1.63 0.10 -2.62", "Se 0.01 2.95 -2.61", "Se 0.01 -2.76 -2.60", "Se -3.29 -2.76 -2.58"]}, "heaped": {"shape": "three-dimensional", "raised_atoms": 1, "distances_between_neighbours_ang": [2.55, 2.56, 2.59, 2.6, 2.61, 2.61, 2.61], "each_atom's_nearest_in_the_slab_ang": ["Se 3.22", "Se 3.30", "Se 3.40", "Se 5.10", "Se 3.01, Se 3.02, Se 3.17"], "heights_over_the_clean_slab's_highest_atom_but_H_ang": [2.64, 2.92, 3.16, 4.99, 2.39], "largest_move_of_a_slab_atom_but_H_ang": 0.03, "bader_charge_e": 0.32, "atoms'_Hirshfeld_moments_muB": [0.0, 0.0, 0.0, 0.0, 0.0], "moment_of_the_cell_muB": 0.0, "highest_filled_and_lowest_empty_level_on_the_mesh_from_the_vacuum_eV": [-5.0, -3.94], "binding_within_the_cluster_lifted_off_and_frozen_eV": 1.74, "binding_of_that_frozen_cluster_to_the_slab_eV": 0.92, "distance_to_its_periodic_image_ang": 8.5, "atoms_from_its_middle_ang": ["Zn 0.45 -1.82 -0.58", "Zn 2.00 0.18 -0.30", "Zn -0.57 0.52 -0.06", "Zn 0.72 -0.76 1.77", "Zn -2.60 1.89 -0.83"], "nearest_slab_atoms_ang": ["Se -2.77 0.07 -3.22", "Se -1.10 2.95 -3.23", "Se -4.42 2.94 -3.21", "Se -1.13 -2.78 -3.22", "Se 0.53 0.10 -3.25", "Se 2.19 -2.78 -3.21", "Se 3.83 0.08 -3.21"]}}, "lone_adatom": {"binding_against_the_free_atom_eV": {"r²SCAN+rVV10": 0.2, "PBEsol": 0.17, "rev-vdW-DF2": 0.16}, "in_r²SCAN+rVV10": {"each_atom's_nearest_in_the_slab_ang": ["Se 3.36"], "heights_over_the_clean_slab's_highest_atom_but_H_ang": [2.77], "largest_move_of_a_slab_atom_but_H_ang": 0.02, "bader_charge_e": 0.07, "atoms'_Hirshfeld_moments_muB": [0.0], "moment_of_the_cell_muB": 0.0, "highest_filled_and_lowest_empty_level_on_the_mesh_from_the_vacuum_eV": [-5.65, -3.9]}}, "free_atom's_unpaired_electrons": {"r²SCAN+rVV10": 0.0, "PBEsol": 0.0, "rev-vdW-DF2": 0.0, "HSE06+D3(BJ)": 0.0}, "bulk_metal_cohesive_energy_eV": {"r²SCAN+rVV10": 1.69, "PBEsol": 1.58, "rev-vdW-DF2": 1.1}, "clean_slab_in_r²SCAN+rVV10": {"band_edges_from_the_vacuum_on_a_3x3_mesh_through_Gamma_eV": [-5.58, -4.01]}, "other_runs": "Those of the lone adatom, the clean slab and the other references are in this pair's record of two atoms, and each smaller cluster's in its own.", "notes_on_the_results": {"doubts": ["With 5 Zn a learned potential gave a lower structure that came too near its periodic image, such as an endless chain, so a larger cell may hold a lower and longer shape."]}, "run_times": ["relaxations with a learned potential, and not DFT, 5 runs (53 atoms): 1 to 16 s each on one shared H100.", "search for a cluster's structures on the learned potential PET-MAD-S v1.6.0 (53 atoms): 191 s on 8 vCPUs (Intel Xeon).", "search for a cluster's structures on the learned potential PET-OMat-S v1.0.0 (53 atoms): 161 s on 8 vCPUs (Intel Xeon).", "r²SCAN+rVV10 points of a first look at a cluster, in the DFT code, 12 runs (53 atoms): 11 to 17 s each on one H100.", "r²SCAN+rVV10 points of a first look at a cluster (first steps chosen on PET-MAD-S v1.6.0, corrected to them), in the DFT code, 5 runs (53 atoms): 18 to 21 s each on one H100.", "r²SCAN+rVV10 points of a first look at a cluster (first steps chosen on PET-OMat-S v1.0.0, corrected to them), in the DFT code, 4 runs (53 atoms): 16 to 20 s each on one H100.", "r²SCAN+rVV10 points that relax a cluster, in the DFT code, 8 runs (53 atoms): 10 to 13 s each on one H100.", "r²SCAN+rVV10 points that relax a cluster, with the search for lower states, in the DFT code, 4 runs (53 atoms): 23 to 28 s each on one H100.", "PBEsol points that relax a cluster, with the search for lower states, in the DFT code, 2 runs (53 atoms): 14 to 17 s each on one H100.", "rev-vdW-DF2 points that relax a cluster, with the search for lower states, in the DFT code, 2 runs (53 atoms): 19 to 22 s each on one H100.", "r²SCAN+rVV10 single points of a cluster lifted off its slab, with the search for lower states, in the DFT code, 2 runs (5 atoms): 9 to 10 s each on one H100."]}